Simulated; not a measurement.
{"property": "binding of a point defect to a dislocation", "host": "Pt", "host_structure": "fcc", "dislocation": "1/2⟨110⟩ edge dislocation", "burgers_vector": "1/2⟨110⟩, 2.77 Å long", "line": "⟨112⟩", "glide_plane": "{111}", "defect": "interstitial He", "series": ["Interstitials at the 1/2⟨110⟩ edge dislocation in Pt, by defect", "Interstitial He at the dislocations of Pt, by dislocation", "Interstitial He at the 1/2⟨110⟩ edge dislocation in fcc elements, by host"], "definition": "The defect's energy in the perfect crystal less that at its best place found at the core, each over the same cell without it, so that a positive value means attraction. The defect is defined by the atoms added and removed, and may take any shape.", "cell": "A periodic cell of 744 atoms, 9.6 Å long along the line, has two straight dislocations of opposite sign. Each lies 25 Å from the nearest other, and the cell was strained to cancel its mean normal stresses across the line, which leaves shear stresses of up to 0.5 GPa. Like dislocations repeat every 43 Å on a glide plane, which makes a split or spread core narrower than a lone one. One dislocation takes the defect.", "method": "Plane-wave PAW DFT in our DFT code, at 0 K, with no vibrations or spin–orbit coupling. Every run has a cutoff of 330 eV (the middle of its fade, and below the program's default for many elements), with our DFT code's larger frozen core for Pt, and Gaussian smearing of 0.25 eV. PBEsol relaxed the structures, at its own lattice. The values in r²SCAN and RPBE are single points on those, scaled to each one's own volume. Each supercell's energy follows our DFT code's search for lower electronic states, magnetic ones included. The reference is a perfect supercell of 288 atoms with the same length along the line. Forces are under 0.02 eV/Å, with the atoms over 11 Å across the line from the defect held, on a 1×1×2 k-mesh that is shifted by a quarter step. Half-shifted meshes of 2×2×7 and 3×3×7 in the two cells, run from the same moments with no new search, change PBEsol's binding by +0.02 eV, which is added to each method's value. They also decide between places within 0.08 eV.", "search": "At the core the learned potential PET-MAD made 72 relaxations, from unlike hollows and other places and from random leaps. DFT relaxed 3 structures: the lowest of those. The perfect crystal was searched likewise, with 1 in DFT.", "known_errors": "This kind of calculation narrowly missed its check against measurements. r²SCAN gave 9 of 13 bindings within a factor of 1.5 (median error 18%), while H in Al, N in Fe, O in Ta and Ag in Al were 36 to 70% too weak. Differences between like cases had 13 of 16 signs right, but a median error of 53%, where 50% was allowed. That covers only the hosts Al, Fe, Ni, Cu, Ag, Ta and W. In a test with embedded-atom potentials, this cell bound a vacancy 16% more strongly in Al and 26% more strongly in Cu than a cell over twice as wide. In 5 DFT repeats, a line at least half as long again changed the binding by 0.015 eV (3%) on average. In 11 random cases, a search twice as wide and from another seed changed none by over 0.03 eV (3%). On nine bindings in Al, Cu, Mo and W, eight of them in smaller cells, r²SCAN in VASP differed by 0.012 eV (2%) on average, and by at most 0.035 eV (9%). On 27 in Al, Nb and Ta it differed by 0.029 eV (4%) on average, and most for Fe, whose moments differed too: by 0.12 eV (14%) in Ta, and by 0.23 eV in Nb, where our DFT code found no binding. In 58 tests of r²SCAN, PBEsol and RPBE on small cells, these settings gave forces within 0.5% of those at 600 eV with the default cores.", "binding_energy_eV": {"PBEsol": 2.37, "r²SCAN": 2.55, "RPBE": 2.41}, "agreement": "All find attraction. They span 0.18 eV, or 7% of their mean size.", "by_place": {"about": "PBEsol's binding at each unlike place that it relaxed, on the relaxations' mesh, plus the finer meshes' change of the best place's binding. So the other rows can be 0.1 eV off.", "columns": ["x from the core's middle (Å)", "y", "the clean site's volume (% over the crystal's)", "nearest atoms", "binding (eV)"], "rows": [[0.5, 1.2, 6.0, "3 Pt at 2.03–2.44 Å", 2.37], [-2.9, 1.3, 5.2, "3 Pt at 2.00–2.47 Å", 2.29]]}, "structures_in_PBEsol": {"about": "Of the main states. Atoms are given in Å from the guest, with z along the line, and at the core y normal to {111}. The crystal's nearest neighbours are 2.77 Å apart. An interstitial's clean site is the six nearest atoms of the clean cell. A Löwdin charge depends on its basis, and suits only a comparison of the two places.", "clean_core": {"atoms_unlike_the_crystal's_by_common_neighbour_analysis_in_4.80_ang_of_line": {"hcp": 6, "other": 8}}, "at_the_core": {"ang_from_the_core's_middle": 1.3, "side": "away from the extra half-plane (stretched)", "clean_site's_Voronoi_volume_percent_over_the_crystal's": 6.0, "nearest_atoms": "3 Pt at 2.03–2.44 Å", "host_atoms_that_moved_over_0.3_bonds": 1, "Lowdin_charge_e": 0.06, "moment_added_to_the_cell_muB": 0.0, "atoms": ["He 0.00 0.00 0.00", "Pt -2.01 -0.04 -0.22", "Pt 2.42 0.16 -0.11", "Pt 0.61 2.25 0.74", "Pt 0.37 -2.22 1.26", "Pt 0.58 0.12 2.60", "Pt 0.91 0.13 -2.51", "Pt -0.94 -2.26 -1.18", "Pt -1.01 2.07 -1.71", "Pt 1.64 -2.16 -1.14", "Pt -2.25 -2.23 1.25", "Pt -2.42 2.31 0.73", "Pt -2.31 0.15 2.56", "Pt 2.08 2.33 -1.69", "Pt 2.96 -2.13 1.28", "Pt -0.89 2.30 3.16", "Pt -2.97 0.13 -2.69"]}, "in_the_perfect_crystal": {"nearest_atoms": "6 Pt at 2.09–2.18 Å", "host_atoms_that_moved_over_0.3_bonds": 0, "Lowdin_charge_e": 0.07, "moment_added_to_the_cell_muB": 0.0, "atoms": ["He 0.00 0.00 0.00", "Pt 1.46 1.24 -0.84", "Pt -0.08 -1.27 -1.70", "Pt 1.44 -1.27 0.92", "Pt -0.08 1.21 1.77", "Pt -1.58 1.21 -0.82", "Pt -1.56 -1.24 0.89", "Pt 2.67 -1.14 -1.54", "Pt -0.07 1.10 -3.12", "Pt 2.68 1.10 1.62", "Pt -0.07 3.35 0.03", "Pt -0.07 -3.40 0.04", "Pt -0.07 -1.14 3.21", "Pt -2.83 -1.15 -1.55", "Pt -2.83 1.11 1.63"]}}, "run_times": ["PBEsol relaxation of the host alone in the dipole's cell, with a search for lower electronic states, in our DFT code (744 atoms): 290 s on one H100.", "a search of a defect's sites and shapes, with the learned potential PET-MAD, 2 runs (288 to 744 atoms): 534 to 847 s each on 16 vCPUs (AMD EPYC 9755).", "PBEsol relaxation of the defect in the dipole's cell, with a search for lower electronic states, in our DFT code, 3 runs (745 atoms): 232 to 245 s each on one H100.", "PBEsol relaxation of the host after the guest has left, in the dipole's cell, with a search for lower electronic states, in our DFT code (744 atoms): 268 s on one H100.", "PBEsol single point of the host alone in the dipole's cell, on a finer mesh, in our DFT code (744 atoms): 273 s on one H100.", "PBEsol single point of the defect in the dipole's cell, on a finer mesh, in our DFT code, 2 runs (745 atoms): 186 to 272 s each on one H100.", "r²SCAN single point of the defect in the dipole's cell, with a search for lower electronic states, in our DFT code (745 atoms): 389 s on one H100.", "r²SCAN single point of the host alone in the dipole's cell, with a search for lower electronic states, in our DFT code (744 atoms): 395 s on one H100.", "RPBE single point of the defect in the dipole's cell, with a search for lower electronic states, in our DFT code (745 atoms): 207 s on one H100.", "RPBE single point of the host alone in the dipole's cell, with a search for lower electronic states, in our DFT code (744 atoms): 213 s on one H100.", "PBEsol relaxation of the host alone in the perfect supercell, with a search for lower electronic states, in our DFT code (288 atoms): 32 s on one H100.", "PBEsol relaxation of the defect in the perfect supercell, with a search for lower electronic states, in our DFT code (289 atoms): 34 s on one H100.", "PBEsol single point of the host alone in the perfect supercell, on a finer mesh, in our DFT code (288 atoms): 36 s on one H100.", "PBEsol single point of the defect in the perfect supercell, on a finer mesh, in our DFT code (289 atoms): 30 s on one H100.", "r²SCAN single point of the defect in the perfect supercell, with a search for lower electronic states, in our DFT code (289 atoms): 59 s on one H100.", "r²SCAN single point of the host alone in the perfect supercell, with a search for lower electronic states, in our DFT code (288 atoms): 52 s on one H100.", "RPBE single point of the defect in the perfect supercell, with a search for lower electronic states, in our DFT code (289 atoms): 28 s on one H100.", "RPBE single point of the host alone in the perfect supercell, with a search for lower electronic states, in our DFT code (288 atoms): 32 s on one H100."]}